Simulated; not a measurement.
{"series": "Pairs of an interstitial H with a defect on a site of Sc in bixbyite Sc2O3, at the charge -2", "what_changes": "the partner", "about": "These values are gathered from the members' own records, and the series may have further members that aren't given here. A pair of members is compared in the methods that have both. The methods disagree on it if two put it in opposite orders, each by more than any stated margin, and it's otherwise too close to tell if one is within that margin. Signs are counted likewise. A percentage is null where the mean size is within the margin. Agreement between methods doesn't show that they're right.", "quantities": [{"quantity": "the relaxation volume with the Fermi level tied to the valence band's edge, in Å³", "methods_and_checks": ["Plane-wave PAW DFT, from supercells' stresses, with each method on its own lattice. Against measurements, and as a share of their mean size, HSE06 missed the volumes of 12 dopants in Si, Ge, GaAs and diamond by 20% on average, the pressure shifts of 16 levels in Si, Ge, GaAs and InP by 19%, and the traceless dipoles of 6 defects in Si and diamond by 26%, with every clear sign right. Most of those levels' shifts are largely the band's own. No other host was checked, and so no oxide or nitride."], "members": [{"member": "Mg on a site of Sc", "note": "In the search this pair lay above its separated parts at every Fermi level, so it isn't bound, and would last only while they can't move.", "HSE06": 3.4, "DD-r²SCAN": 3.0, "r²SCAN": 3.0}, {"member": "Zr on a site of Sc", "note": "In the search this pair lay above its separated parts at every Fermi level, so it isn't bound, and would last only while they can't move.", "HSE06": 10.2, "DD-r²SCAN": 10.0, "r²SCAN": 10.1}, {"member": "a vacancy of Sc", "HSE06": 5.5, "DD-r²SCAN": 5.0, "r²SCAN": 4.8}], "agreement": {"margin": 0.7, "all methods": {"on_each_member's_sign": {"agree": 3, "disagree": 0}, "on_each_pair's_order": {"agree": 3, "disagree": 0}}, "DD-r²SCAN against HSE06": {"on_each_member's_sign": {"agree": 3, "disagree": 0}, "on_each_pair's_order": {"agree": 3, "disagree": 0}, "mean_difference": -0.367, "mean_absolute_difference_as_percent_of_the_mean_size": 5.8, "mean_absolute_difference_in_changes_between_members_as_percent_of_their_mean_size": 4.4}, "r²SCAN against HSE06": {"on_each_member's_sign": {"agree": 3, "disagree": 0}, "on_each_pair's_order": {"agree": 3, "disagree": 0}, "mean_difference": -0.4, "mean_absolute_difference_as_percent_of_the_mean_size": 6.3, "mean_absolute_difference_in_changes_between_members_as_percent_of_their_mean_size": 8.8}}}]}